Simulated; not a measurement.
{"material": "Fm-3m Co(110) on Cmcm La₃TaO₇(110)", "family": "metals on semiconductors and insulators", "design": {"substrate": "La3TaO7", "film": "Co Fm-3m", "fit": 1}, "method": "One abrupt interface between two stoichiometric slabs in vacuum, at 0 K, with the film strained to the substrate. Indices are on the axes of each space group's standard setting. Each crystal was relaxed beforehand in r²SCAN+rVV10 in VASP. The learned potential PET-MAD ranked its faces and endings, and with D3 chose the arrangement, and but for magnetic metals and some other magnets set the film's thinning and inner displacements and each slab's far face, which DFT holds as they are. r²SCAN+rVV10 in our DFT code (PAW, 480 eV, dipole correction) relaxed up to 6 Å on each side of the interface, and the same atoms of each slab alone, for up to three pairs of endings. The values are those of the pair with the highest work of separation less the cost of its two cuts, which is the potential's less what the bare slabs gain in DFT. Band edges are those of the unstrained bulk crystals in HSE06, plus any spin–orbit shift from r²SCAN in VASP, lined up by the atoms' potentials in each slab's middle, and followed to the interface along any field there.", "check_against_measurements": {"summary": "The barriers were compared with published measurements on 249 pairs, whatever face was measured and with a pair's two barriers related by its measured gap, and were 0.45 eV off for electrons and 0.53 for holes (root mean square), with the largest misses on wide gaps. Their differences between two substrates under one metal beat predicting none, though for electrons only narrowly without the gaps of over 5 eV, but those between two metals on one substrate didn't: they were 0.44 eV off against 0.38, though 70% of those measured at 0.2 eV or more had the right sign. The works were compared with those of 62 pairs, mostly from liquid drops on ceramics or glass and then raised by 28% (the median by which the solid metals' calculated surface energies exceed their liquids' measured surface tensions), and were 0.76 J/m² too high on average, most of all on nitrides, SiC and diamond, and their differences were worse than predicting none (1.04 against 0.54 J/m²). The dipole is unchecked. Where two metals' barriers were calculated to differ by 0.65 eV or more, the measured difference was typically a third of that, so a ranking of metals is the calculation's, and may not hold in real contacts. The 25 electron barriers that were calculated at 0.6 eV or less, with 1.5 eV or more for holes, were 0.5 eV too low on average. About a fifth of the library was added after this comparison: most of its magnets, ordered alloys and semimetals, every crystal of over 24 atoms, and those with Pr, Nd or a noble gas. Eleven electron barriers with those metals, seven of them Cr's, were then 0.77 eV off, or 0.43 without Cr on BN, which was 2.2 eV too low. Three more were stopped unfinished.", "properties": {"electron barrier": {"bar": "missed, with an error in a change of substrate of 0.63 eV, against a bar of 0.40 and 1.31 for predicting no change", "least_change_taken_as_resolved": "0.65 eV"}, "hole barrier": {"bar": "missed, with an error in a change of substrate of 0.80 eV, against a bar of 0.40 and 1.71 for predicting no change", "least_change_taken_as_resolved": "0.8 eV"}}, "failed": {"a barrier's change between two metals on one substrate": "an error of 0.44 eV, against a bar of 0.40 and 0.38 for predicting no change", "work of separation": "an error in a change of 1.04 J/m², against a bar of 0.45 and 0.54 for predicting no change"}}, "known_limit": "Against measurements of liquid metals on crystals with a gap, this method's works of separation did worse than predicting no change. They are those of ideal, clean faces, and can be many times the measured ones, above all on diamond, SiC and nitrides.", "warnings": ["Nothing tests how far the two crystals would react in time, or whether this interface could be grown. Other faces, endings or oxygen contents can give very different values."], "caution": "Some of these results are doubtful; see the notes after them.", "substrate": {"formula": "La3TaO7", "space_group": "Cmcm", "lattice_lengths_A": [11.17, 7.529, 7.749], "face": "(110)", "cells_in_the_ending": 1, "outer_planes_before_relaxing": "La, LaO at 0.6 Å, O₃ at 1.1 Å, LaO₃ at 2.8 Å (the cut goes through a plane of La₂, and leaves it partly filled, with La)", "on_the_relaxed_bare_face": "each element's outermost atom lies at a depth of 0.0 Å for La, 0.1 Å for O and 2.8 Å for Ta", "hse06_gap_eV": 4.93, "r2scan_rvv10_gap_without_spin_orbit_coupling_eV": 3.94, "spin_orbit_coupling_included": true, "bare_ionisation_energy_eV": 4.54, "bare_electron_affinity_eV": -0.39}, "film": {"formula": "Co", "space_group": "Fm-3m", "lattice_lengths_A": [3.502, 3.502, 3.502], "face": "(110)", "cells_in_the_ending": 1, "outer_planes_before_relaxing": "Co, Co at 1.2 Å, Co at 2.5 Å", "note": "The lattice lengths are the unstrained crystal's, and the bare levels the strained film's.", "bare_work_function_eV": 4.42}, "fit": "6 cells of Co(110) on 1 of La₃TaO₇(110), with [001] along [1-10], in 52.2 Å² and 126 atoms; the film is strained by +4.3% and −3.8% in the plane and −0.2% along its normal", "values": {"electron_barrier_eV": 1.49, "hole_barrier_eV": 3.44, "work_of_separation_J_per_m2": 1.72, "shortest_distance_across_A": 1.89, "interface_dipole_eV": 3.33}, "standard_errors": {}, "definitions": {"electron_barrier_eV": "The substrate's conduction edge less the Fermi level.", "hole_barrier_eV": "The Fermi level less the substrate's valence edge.", "work_of_separation_J_per_m2": "The energy to part the interface into two relaxed slabs, with the film still strained.", "shortest_distance_across_A": "The shortest distance between an atom of the substrate and one of the film.", "interface_dipole_eV": "How far joining raises the film's levels against the substrate's, from where a common vacuum level puts them."}, "search": ["the learned potential PET-MAD, with D3's dispersion, relaxed 30 placings of 3 pairs of endings, and has a work of separation of 1.75 J/m² for this one", "La₃TaO₇ ends, before relaxing and in one cell of its face, in La, LaO at 0.6 Å, O₃ at 1.1 Å, LaO₃ at 2.8 Å (the cut goes through a plane of La₂, and leaves it partly filled, with La)", "the potential has no spin, and was given Ni in place of Co", "in the search, ferromagnetic Co kept its bulk's structure throughout"], "other_endings": ["in the same DFT with La₃TaO₇ ending in O, La at 0.7 Å, La at 1.1 Å, O₃ at 1.8 Å (the cut goes through a plane of La₂, and leaves it partly filled, with La), which ranks 0.36 J/m² behind: electron barrier 2.49 eV, hole barrier 2.44 eV, dipole +1.19 eV and work of separation 1.26 J/m², with a bare ionisation energy of 5.67 eV for La₃TaO₇ and Co–O nearest across (its joined cell's furthest atom, of O, moved 0.60 Å)", "in the same DFT with La₃TaO₇ ending in O, La at 0.5 Å, La at 1.0 Å, O at 1.6 Å (the cut goes through a plane of O₃, and leaves it partly filled, with O), which ranks 0.50 J/m² behind: electron barrier 2.58 eV, hole barrier 2.35 eV, dipole +1.46 eV and work of separation 1.26 J/m², with a bare ionisation energy of 5.32 eV for La₃TaO₇ and Co–O nearest across (its joined cell's furthest atom, of O, moved 0.62 Å; less sure, for an unsettled relaxation)"], "bonding": "shortest distance across 1.89 Å (Co–O, the film's atom first); contacts within 1.17 times their covalent radii and 0.7 Å of both atoms' shortest: Co–O 5.7 per nm² at 1.89–1.99 Å, Co–La 9.6 per nm² at 2.57–3.33 Å", "structure": {"cell_A": [[6.735, 0.0, 0.0], [0.0, 7.749, 0.0], [0.0, 0.0, 44.8]], "symbols": "La La O O O O O O O La Ta Ta La O O O O O O O La La La La O O O O O O O La Ta Ta La O O O O O O O La La La La O O O O O O O La Ta Ta La O O O O O O O La La Co Co Co Co Co Co Co Co Co Co Co Co Co Co Co Co Co Co Co Co Co Co Co Co Co Co Co Co Co Co Co Co Co Co Co Co Co Co Co Co Co Co Co Co Co Co Co Co Co Co Co Co Co Co Co Co Co Co Co Co", "substrate_atoms": 66, "positions_from_the_learned_potential_A": [[0.93, 7.46, 7.09], [4.2, 2.22, 7.62], [6.37, 5.9, 7.38], [6.35, 1.55, 7.58], [2.89, 4.07, 7.96], [3.19, 0.12, 7.89], [2.5, 1.98, 9.63], [0.91, 4.2, 10.09], [1.02, 7.4, 9.51], [5.82, 5.72, 9.56], [2.96, 0.05, 9.89], [2.78, 3.96, 9.85], [6.72, 1.91, 9.97], [4.82, 3.41, 9.68], [4.86, 0.31, 10.16], [3.28, 5.85, 10.18], [2.89, 3.67, 11.86], [2.61, 0.25, 11.81], [6.1, 5.85, 11.96], [6.36, 1.94, 12.31], [1.69, 5.81, 12.5], [5.05, 0.0, 12.96], [5.05, 3.87, 12.96], [1.68, 1.94, 13.41], [3.74, 5.81, 13.61], [3.96, 1.94, 13.93], [0.8, 4.14, 14.14], [0.8, 7.48, 14.14], [0.15, 1.94, 15.67], [5.22, 4.14, 15.7], [5.22, 7.48, 15.7], [3.37, 5.81, 15.91], [0.42, 0.0, 16.08], [0.42, 3.87, 16.08], [4.22, 1.94, 16.25], [2.36, 3.61, 16.46], [2.36, 0.27, 16.46], [0.7, 5.81, 16.48], [0.05, 3.61, 18.02], [0.05, 0.27, 18.02], [3.62, 5.81, 18.23], [3.84, 1.94, 18.55], [5.9, 5.81, 18.74], [2.53, 0.0, 19.2], [2.53, 3.87, 19.2], [5.89, 1.94, 19.66], [1.12, 5.83, 19.98], [1.47, 1.93, 20.3], [4.9, 4.12, 20.2], [4.89, 7.49, 20.24], [4.31, 1.94, 21.76], [2.67, 4.19, 21.8], [2.68, 7.45, 21.92], [0.85, 5.83, 22.36], [4.63, 7.75, 22.16], [4.61, 3.92, 22.12], [1.89, 1.96, 22.64], [6.48, 3.46, 22.54], [6.51, 0.44, 22.54], [5.01, 5.82, 22.55], [4.04, 3.54, 23.95], [4.17, 0.33, 24.05], [1.21, 5.74, 24.69], [1.31, 1.85, 25.2], [3.47, 5.81, 24.68], [5.79, 2.0, 24.58], [2.95, 4.43, 37.71], [1.26, 3.13, 36.48], [2.95, 4.43, 35.24], [1.26, 3.13, 34.01], [2.95, 4.43, 32.77], [1.26, 3.13, 31.54], [2.95, 4.43, 30.3], [1.26, 3.13, 29.07], [2.95, 4.43, 27.83], [1.26, 3.13, 26.6], [6.32, 4.43, 37.71], [4.63, 3.13, 36.48], [6.32, 4.43, 35.24], [4.63, 3.13, 34.01], [6.32, 4.43, 32.77], [4.63, 3.13, 31.54], [6.32, 4.43, 30.3], [4.63, 3.13, 29.07], [6.32, 4.43, 27.83], [4.63, 3.13, 26.6], [2.95, 7.01, 37.71], [1.26, 5.72, 36.48], [2.95, 7.01, 35.24], [1.26, 5.72, 34.01], [2.95, 7.01, 32.77], [1.26, 5.72, 31.54], [2.95, 7.01, 30.3], [1.26, 5.72, 29.07], [2.95, 7.01, 27.83], [1.26, 5.72, 26.6], [6.32, 7.01, 37.71], [4.63, 5.72, 36.48], [6.32, 7.01, 35.24], [4.63, 5.72, 34.01], [6.32, 7.01, 32.77], [4.63, 5.72, 31.54], [6.32, 7.01, 30.3], [4.63, 5.72, 29.07], [6.32, 7.01, 27.83], [4.63, 5.72, 26.6], [2.95, 1.84, 37.71], [1.26, 0.55, 36.48], [2.95, 1.84, 35.24], [1.26, 0.55, 34.01], [2.95, 1.84, 32.77], [1.26, 0.55, 31.54], [2.95, 1.84, 30.3], [1.26, 0.55, 29.07], [2.95, 1.84, 27.83], [1.26, 0.55, 26.6], [6.32, 1.84, 37.71], [4.63, 0.55, 36.48], [6.32, 1.84, 35.24], [4.63, 0.55, 34.01], [6.32, 1.84, 32.77], [4.63, 0.55, 31.54], [6.32, 1.84, 30.3], [4.63, 0.55, 29.07], [6.32, 1.84, 27.83], [4.63, 0.55, 26.6]], "relaxed_positions_A": [[0.93, 7.46, 7.09], [4.2, 2.22, 7.62], [6.37, 5.9, 7.38], [6.35, 1.55, 7.58], [2.89, 4.07, 7.96], [3.19, 0.12, 7.89], [2.5, 1.98, 9.63], [0.91, 4.2, 10.09], [1.02, 7.4, 9.51], [5.82, 5.72, 9.56], [2.96, 0.05, 9.89], [2.78, 3.96, 9.85], [6.72, 1.91, 9.97], [4.82, 3.41, 9.68], [4.86, 0.31, 10.16], [3.28, 5.85, 10.18], [2.89, 3.67, 11.86], [2.61, 0.25, 11.81], [6.1, 5.85, 11.96], [6.36, 1.94, 12.31], [1.69, 5.81, 12.5], [5.05, 0.0, 12.96], [5.05, 3.87, 12.96], [1.68, 1.94, 13.41], [3.74, 5.81, 13.61], [3.96, 1.94, 13.93], [0.8, 4.14, 14.14], [0.8, 7.48, 14.14], [0.15, 1.94, 15.67], [5.22, 4.14, 15.7], [5.22, 7.48, 15.7], [3.37, 5.81, 15.91], [0.42, 0.0, 16.08], [0.42, 3.87, 16.08], [4.22, 1.94, 16.25], [2.36, 3.61, 16.46], [2.36, 0.27, 16.46], [0.7, 5.81, 16.48], [0.05, 3.61, 18.02], [0.05, 0.27, 18.02], [3.62, 5.81, 18.23], [3.84, 1.94, 18.55], [5.9, 5.81, 18.74], [2.53, 0.0, 19.2], [2.53, 3.87, 19.2], [5.89, 1.94, 19.66], [1.14, 5.83, 19.97], [1.47, 1.93, 20.26], [4.89, 4.12, 20.22], [4.89, 7.49, 20.27], [4.34, 1.94, 21.85], [2.68, 4.18, 21.84], [2.69, 7.46, 21.94], [0.87, 5.82, 22.32], [4.64, 7.72, 22.17], [4.62, 3.93, 22.13], [1.88, 1.95, 22.6], [6.51, 3.47, 22.52], [6.52, 0.43, 22.53], [5.03, 5.81, 22.57], [4.13, 3.59, 24.02], [4.24, 0.25, 24.13], [1.28, 5.77, 24.65], [1.32, 1.89, 25.03], [3.53, 5.79, 24.77], [5.8, 1.98, 24.53], [2.92, 4.43, 37.82], [1.23, 3.14, 36.59], [2.92, 4.43, 35.35], [1.23, 3.14, 34.12], [2.92, 4.43, 32.88], [1.23, 3.13, 31.62], [2.89, 4.46, 30.37], [1.28, 3.08, 29.13], [2.84, 4.52, 27.85], [1.41, 3.07, 26.6], [6.29, 4.43, 37.82], [4.6, 3.14, 36.59], [6.29, 4.43, 35.35], [4.6, 3.14, 34.12], [6.29, 4.43, 32.88], [4.6, 3.15, 31.62], [6.31, 4.41, 30.38], [4.56, 3.17, 29.16], [6.39, 4.25, 27.87], [4.5, 3.24, 26.77], [2.92, 7.01, 37.82], [1.23, 5.72, 36.59], [2.92, 7.01, 35.35], [1.23, 5.72, 34.12], [2.92, 7.01, 32.88], [1.22, 5.72, 31.62], [2.89, 6.99, 30.36], [1.16, 5.74, 29.08], [2.86, 6.94, 27.85], [0.85, 5.73, 26.49], [6.29, 7.01, 37.82], [4.6, 5.72, 36.59], [6.29, 7.01, 35.35], [4.6, 5.72, 34.12], [6.29, 7.01, 32.88], [4.61, 5.72, 31.63], [6.3, 7.04, 30.37], [4.63, 5.73, 29.19], [6.35, 7.2, 27.85], [4.86, 5.7, 26.96], [2.92, 1.85, 37.82], [1.23, 0.56, 36.59], [2.92, 1.85, 35.35], [1.23, 0.56, 34.12], [2.92, 1.85, 32.88], [1.23, 0.56, 31.61], [2.94, 1.84, 30.41], [1.27, 0.6, 29.12], [3.0, 1.83, 27.9], [1.38, 0.64, 26.57], [6.29, 1.85, 37.82], [4.6, 0.56, 36.59], [6.29, 1.85, 35.35], [4.6, 0.56, 34.12], [6.29, 1.85, 32.88], [4.6, 0.54, 31.61], [6.28, 1.85, 30.35], [4.58, 0.52, 29.15], [6.21, 1.84, 27.84], [4.48, 0.46, 26.65]], "largest_force_eV_per_A": 0.145}, "notes_on_the_results": {"warnings": ["La₃TaO₇'s bare levels, and so the dipole, are those of its partly filled plane, and may be far from a real surface's. So may the line-up, where the crystals hardly bond.", "The joined cell has rearranged, moving an atom of La in La₃TaO₇ by 2.3 Å, and another search could end elsewhere.", "Alone, the slab of La₃TaO₇ has rearranged, moving an atom of La by 2.3 Å, much as in the joined cell. Its bare levels are that slab's, and the work is measured against it.", "Relaxation hadn't settled in the joined cell (0.14 eV/Å)."]}, "run_times": ["structure search with the learned potential PET-MAD and D3 (126 atoms): 402 s on 16 vCPUs (AMD EPYC).", "r²SCAN+rVV10 potentials and edges of a bulk crystal in our DFT code (22 atoms): 7 s on 16 vCPUs (AMD EPYC).", "HSE06 band edges of a bulk crystal in our DFT code (22 atoms): 7 s on 60 vCPUs (AMD EPYC).", "r²SCAN+rVV10 relaxation of a slab in our DFT code, 13 runs (60 to 126 atoms): 89 to 4,648 s each on 16 vCPUs (Intel Xeon).", "r²SCAN+rVV10 single point of a slab in our DFT code, 3 runs (126 atoms): 2,092 to 2,254 s each on 60 vCPUs (Intel Xeon).", "r²SCAN+rVV10 single point of a slab in our DFT code, 4 runs (60 to 66 atoms): 79 to 168 s each on 16 vCPUs (Intel Xeon)."]}